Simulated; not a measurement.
{"formula": "Mn3S4", "space_group": "P-1", "property": "band gap", "method": {"name": "HSE06, without phonons or spin–orbit coupling", "program": "dft", "known_error": "In our tests on 44 magnetic insulators of 3d metals, HSE06 missed the measured gap, mostly an edge of absorption, by 0.7 eV on average, and was usually too wide."}, "notes": ["HSE06's band edges were sought on its k-mesh, at points where the ground state's bands lie at or near their edges, and where its own levels pointed to a narrower gap. So a place that symmetry doesn't fix is usually taken from those bands, and is only rough.", "HSE06 can hold up moments and open a false gap in a compound that is really a metal, as many with one d electron or a mixed valence are.", "Coordinates of k are in the reciprocal axes of the conventional cell.", "The remaining notes are on the crystal's structure and ground state.", "r²SCAN can give a metal moments that are too large, or that the real one lacks, and can choose the wrong order.", "r²SCAN's large moments on Mn made several metals' volumes over 5% too large in our tests."], "caution": "The crystal's structure or ground state is in some doubt; see the notes after the results.", "structure": {"cell": {"a": 3.779, "b": 9.234, "c": 9.318, "alpha": 61.44, "beta": 88, "gamma": 89.21}, "sites": [["Mn", "2i", 0.2227, 0.472, 0.1548], ["Mn", "2i", 0.2345, 0.6519, 0.3847], ["Mn", "2i", 0.2358, 0.8692, 0.9814], ["S", "2i", 0.153, 0.3319, 0.8287], ["S", "2i", 0.2784, 0.359, 0.4438], ["S", "2i", 0.2838, 0.9605, 0.1762], ["S", "2i", 0.2864, 0.6801, 0.8716]], "relaxed_in": "r²SCAN", "starting_structure": "a guess, made by putting other elements into another crystal's structure, and relaxing or resizing it with learned potentials"}, "values": {"band_gap_eV": 0.46, "gap_type": "indirect", "valence_top_at": "Γ", "conduction_bottom_at": "zone-boundary point k = (0.5, 0, 0)", "least_direct_gap_eV": 0.73, "least_direct_gap_at": "near k = (0.13, 0.31, −0.06)"}, "ground_state": {"method": "r²SCAN", "program": "dft", "energy_above_hull_meV_per_atom": 76, "band_gap_eV": 0.0, "magnetic_order": "antiferromagnetic"}, "notes_on_the_results": {"notes": ["The remaining notes are on the crystal's structure and ground state.", "The crystal's relaxation began in space group P6_3/m with 14 atoms in the primitive cell, and didn't keep that symmetry.", "Another structure of this formula, one built by analogy with a form of V₃S₄, in space group P-1 too but 10% smaller in volume, lies 54 meV per atom below the crystal.", "Against the structure on which the magnetic orders were first compared, the lowest one's relaxation strains the crystal by up to 4.3% and shifts atoms by up to 0.36 Å.", "The ground state's bands, in r²SCAN, touch or overlap only slightly, and that functional can close a real gap."]}, "run_times": {"this_property": ["HSE06 single point with band energies, 5 runs (14 atoms, 63 k-points, spin-polarised): from 61 s (bands at 15 k-points) to 71 s (bands at 13 k-points) on 32 vCPUs (AMD EPYC), summing to 5.3 min.", "PBEsol+U single point, 2 runs (14 atoms, 12 k-points, spin-polarised): 9 to 13 s each on 4 vCPUs (AMD EPYC).", "PBEsol+U search for the lowest filling of the orbitals (14 atoms, 12 k-points, spin-polarised, light settings): 18 s on 4 vCPUs (AMD EPYC).", "Together these used 2.9 vCPU-hours."]}}